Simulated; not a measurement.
{"material": "amorphous Si₆₃La₃₇ oxynitride with 15% N", "family": "silicate, aluminate and oxynitride glasses", "design": {"Al": 0, "Mg": 0, "Sr": 0, "La": 37, "Y": 0, "Sc": 0, "Ta": 0, "Ti": 0, "nitrogen": 15}, "nominal_atomic_percent": {"Si": 23.43, "La": 13.76, "O": 53.38, "N": 9.42}, "method": "One small cell of this glass, which a learned potential quenched from the melt. r²SCAN in the DFT code relaxed the atoms without spin, in a cell whose volume the potential had set, and HSE06 was run on the result. A gap lies between a cell's highest filled and lowest empty levels at Γ, so tail and defect states count. The formation energy is from the elements' crystals and O₂ and N₂ molecules, with no correction. The quench is many orders of magnitude faster than any real melt's, and the glass has no hydrogen or pores, so a deposited film may be denser or lighter. This composition may crystallise, unmix or lose nitrogen when it is really melted.", "check_against_measurements": "None of these values has been checked against measurements.", "atoms_in_the_cell": {"La": 10, "N": 8, "O": 41, "Si": 19}, "shows_crystalline_order": false, "formation_energy_ev_per_atom": -2.876, "r2scan_gap_ev": 3.082, "hse06_gap_ev": 4.476, "relaxation": {"converged": true, "steps": 13, "energy_change_ev": -0.207, "largest_force_left_ev_per_angstrom": 0.046}, "structure_from_the_learned_potential": {"cubic_cell_side_angstrom": 10.376, "positions_angstrom": {"La": [[5.076, 0.342, 1.987], [6.664, 6.354, 3.354], [6.399, 2.154, 6.375], [10.367, 7.681, 9.203], [3.602, 6.849, 0.496], [8.832, 0.672, 9.688], [6.593, 7.672, 7.736], [9.063, 10.062, 2.773], [0.411, 6.359, 2.683], [3.011, 6.933, 5.777]], "N": [[8.742, 5.963, 4.725], [5.226, 3.241, 8.161], [3.243, 4.982, 9.316], [1.12, 1.578, 0.605], [2.735, 9.756, 1.767], [4.782, 4.814, 2.12], [7.131, 9.982, 6.274], [1.811, 1.85, 5.47]], "O": [[4.33, 0.816, 9.472], [5.731, 5.222, 9.972], [4.786, 0.106, 4.983], [2.796, 7.427, 3.348], [7.318, 3.744, 4.976], [0.021, 9.588, 0.512], [6.797, 1.275, 8.743], [5.659, 7.871, 5.212], [2.525, 4.401, 6.721], [5.072, 5.913, 7.454], [9.262, 8.759, 5.152], [4.28, 2.2, 2.923], [1.336, 6.815, 0.708], [7.411, 4.342, 1.435], [8.293, 7.58, 1.984], [8.42, 1.835, 1.449], [3.224, 10.199, 7.11], [8.686, 4.221, 7.164], [9.002, 7.243, 7.136], [2.144, 3.697, 2.246], [0.571, 8.711, 3.059], [5.796, 7.707, 1.359], [9.51, 10.001, 7.659], [10.04, 3.515, 5.044], [2.465, 9.72, 4.665], [8.815, 3.247, 9.702], [3.345, 4.189, 4.432], [5.608, 2.644, 0.441], [0.64, 4.144, 8.466], [1.709, 6.589, 7.841], [0.77, 6.882, 5.259], [6.737, 9.713, 3.551], [4.47, 8.569, 8.832], [10.092, 3.85, 1.633], [0.364, 1.801, 3.191], [9.183, 5.76, 9.434], [7.3, 9.902, 0.991], [4.058, 2.116, 6.004], [2.152, 9.75, 9.493], [7.752, 8.091, 9.696], [9.44, 0.915, 5.275]], "Si": [[2.176, 8.966, 3.19], [1.545, 10.328, 0.604], [3.701, 3.698, 2.863], [8.658, 3.348, 0.998], [5.46, 2.03, 9.27], [2.868, 3.196, 5.673], [8.836, 9.978, 6.194], [3.216, 0.564, 5.608], [0.929, 2.648, 1.837], [2.005, 5.015, 8.204], [0.247, 2.006, 4.823], [8.709, 4.411, 5.476], [7.266, 8.261, 0.864], [4.774, 4.788, 8.619], [9.58, 7.171, 5.625], [3.582, 9.918, 8.688], [5.817, 4.234, 0.912], [6.087, 9.464, 5.019], [9.416, 4.412, 8.647]]}}, "structure_relaxed_by_dft": {"cubic_cell_side_angstrom": 10.376, "positions_angstrom": {"La": [[5.046, 0.377, 1.981], [6.618, 6.605, 3.36], [6.36, 2.052, 6.394], [10.365, 7.75, 9.133], [3.605, 6.882, 0.452], [8.859, 0.685, 9.669], [6.621, 7.559, 7.756], [9.104, 10.09, 2.777], [0.33, 6.423, 2.542], [2.977, 6.785, 5.729]], "N": [[8.597, 5.946, 4.786], [5.184, 3.175, 8.191], [3.222, 4.976, 9.317], [1.156, 1.597, 0.635], [2.771, 9.754, 1.748], [4.785, 4.818, 2.131], [7.165, 9.926, 6.239], [1.794, 1.857, 5.47]], "O": [[4.363, 0.775, 9.565], [5.725, 5.178, 9.959], [4.842, 0.13, 5.009], [2.852, 7.453, 3.338], [7.339, 3.571, 5.042], [0.044, 9.612, 0.51], [6.793, 1.225, 8.764], [5.54, 7.848, 5.364], [2.494, 4.375, 6.743], [5.084, 5.84, 7.448], [9.261, 8.711, 5.09], [4.236, 2.213, 2.943], [1.334, 6.848, 0.65], [7.422, 4.356, 1.442], [8.4, 7.634, 1.936], [8.435, 1.843, 1.448], [3.281, 10.302, 7.14], [8.627, 4.29, 7.213], [9.066, 7.237, 7.127], [2.136, 3.735, 2.282], [0.611, 8.754, 3.047], [5.906, 7.679, 1.247], [9.561, 9.995, 7.613], [10.018, 3.518, 5.136], [2.522, 9.757, 4.636], [8.797, 3.278, 9.708], [3.339, 4.236, 4.454], [5.639, 2.628, 0.478], [0.588, 4.206, 8.5], [1.704, 6.581, 7.796], [0.723, 6.802, 5.165], [6.643, 9.368, 3.542], [4.464, 8.564, 8.826], [10.097, 3.874, 1.612], [0.333, 1.853, 3.201], [9.118, 5.83, 9.465], [7.349, 9.933, 1.058], [4.05, 2.143, 5.924], [2.163, 9.765, 9.488], [7.844, 8.243, 9.654], [9.448, 0.876, 5.23]], "Si": [[2.218, 8.983, 3.177], [1.57, 10.346, 0.601], [3.693, 3.724, 2.877], [8.66, 3.356, 1.0], [5.472, 1.995, 9.311], [2.837, 3.203, 5.673], [8.866, 9.928, 6.166], [3.231, 0.589, 5.605], [0.933, 2.682, 1.844], [1.972, 5.014, 8.222], [0.225, 2.025, 4.836], [8.642, 4.381, 5.521], [7.351, 8.311, 0.82], [4.747, 4.733, 8.619], [9.559, 7.128, 5.596], [3.602, 9.929, 8.708], [5.833, 4.232, 0.93], [6.058, 9.394, 5.061], [9.368, 4.483, 8.682]]}}, "run_times": ["a learned potential's quench at 7 K/ps in LAMMPS, 4 melts to a run, 4 runs (398 to 403 atoms): 3,577 to 3,659 s each on 4 vCPUs (AMD EPYC).", "a learned potential's quench of 6 small cells in LAMMPS (78 atoms): 197 s on 4 vCPUs (AMD EPYC).", "r²SCAN relaxation, 6 runs (78 atoms): 40 to 84 s each on 16 vCPUs (Intel Xeon).", "r²SCAN single point, 6 runs (78 atoms): 7 to 11 s each on 16 vCPUs (Intel Xeon).", "HSE06 single point, 6 runs (78 atoms): 16 to 42 s each on 16 vCPUs (AMD EPYC, Intel Xeon)."]}